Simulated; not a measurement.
{"formula": "Ge2P2Se6", "space_group": "Pc", "property": "effective masses", "method": {"name": "r²SCAN+rVV10 without spin–orbit coupling or phonons, as the bare bands' conductivity masses, averaged over each edge's carriers at 300 K", "program": "The DFT code and BoltzTraP2 26.3.1", "known_error": "In our tests against HSE06 with spin–orbit coupling, r²SCAN's mean masses were 8% off for the electrons of 12 semiconductors and 13% off for the holes of nine, which were mostly too light."}, "notes": ["A carrier's mass is the harmonic mean over directions.", "The distance to the next band is the least at one k-point, among the states within 0.1 eV of the edge.", "Coordinates of k are in the reciprocal axes of the conventional cell.", "The remaining notes are on the crystal's structure and ground state.", "The gap in r²SCAN+rVV10 is typically 20 to 30% too narrow, by our tests."], "structure": {"cell": {"a": 6.723, "b": 7.695, "c": 11.939, "beta": 124.42}, "sites": [["Ge", "2a", 0, 0.1015, 0], ["Ge", "2a", 0.4909, 0.3545, 0.468], ["P", "2a", 0.6418, 0.1417, 0.2378], ["P", "2a", 0.9008, 0.3528, 0.3671], ["Se", "2a", 0.072, 0.4522, 0.2679], ["Se", "2a", 0.1574, 0.2247, 0.5624], ["Se", "2a", 0.3938, 0.249, 0.0358], ["Se", "2a", 0.4858, 0.0611, 0.3497], ["Se", "2a", 0.6631, 0.4502, 0.8634], ["Se", "2a", 0.8704, 0.0721, 0.7528]], "relaxed_in": "r²SCAN+rVV10", "starting_structure": "a guess, made by putting other elements into another crystal's structure, and relaxing or resizing it with learned potentials"}, "values": {"electron_mass_mₑ": 0.65, "electron_masses_by_direction_mₑ": {"at 15° from the normal to the bc plane": 0.44, "along b": 0.57, "at 15° from c": 1.7}, "electron_mass_within_layers_mₑ": 0.7, "electron_density_of_states_mass_mₑ": 1.2, "effective_density_of_conduction_states_at_300_K_per_cm3": 3.1e+19, "conduction_bottom_at": "near k = (0.5, 0.27, −1)", "distance_to_the_next_conduction_band_eV": 0.32, "hole_mass_mₑ": 1.8, "hole_masses_by_direction_mₑ": {"along b": 1.2, "at 10° from a": 1.6, "at 10° from the normal to the ab plane": 4.7}, "hole_mass_within_layers_mₑ": 2.4, "hole_density_of_states_mass_mₑ": 2.3, "effective_density_of_valence_states_at_300_K_per_cm3": 8.6e+19, "valence_top_at": "zone-boundary point k = (0.5, 0, −1)", "distance_to_the_next_valence_band_eV": 0.0}, "ground_state": {"method": "r²SCAN+rVV10", "program": "dft", "energy_above_hull_meV_per_atom": 50, "magnetic_order": "none"}, "run_times": {"this_property": ["r²SCAN+rVV10 single point with band energies, 6 runs (20 atoms, 24 k-points): from 13 s (bands at 12 k-points) to 2.3 min (bands at 320 k-points) on 16 vCPUs (AMD EPYC), summing to 8.6 min.", "r²SCAN+rVV10 single point with band energies (20 atoms, 24 k-points, bands at 2 k-points): 33 s on 4 vCPUs (AMD EPYC).", "BoltzTraP2, band interpolation and Boltzmann transport (20 atoms, 7 bands, 537 irreducible k-points): 16 s on 4 vCPUs (Intel Xeon).", "Together these used 2.4 vCPU-hours."]}}